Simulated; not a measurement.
{"formula": "BaTiGe2O7", "space_group": "C2", "property": "elastic stiffness", "method": {"name": "r²SCAN, from the stresses under strains of about 1% with the atoms relaxed, at 0 K", "program": "dft", "known_error": "In our tests of r²SCAN on semiconductors and insulators without moments, the bulk modulus was typically 6% from the measured one (167 crystals), and the shear modulus 4%, mostly too high (57)."}, "notes": ["The constants are the independent ones, in Voigt's notation, with x along a and y in the plane of a and b.", "The first three moduli are a polycrystal's, as Hill's means of Reuss's and Voigt's bounds, and they give the sound speeds and the Debye temperature. The hydrostatic bulk modulus is a single crystal's, in the limit of zero pressure. The minimum conductivity is Cahill's estimate of what vibrations alone would carry in the same solid fully disordered, at high temperature, and isn't the crystal's.", "An elastically stable crystal can still have unstable vibrations.", "The remaining notes are on the crystal's structure and ground state.", "In a wide-gap oxide of Ti, V, Nb, Ta, Mo or W, the gap in r²SCAN is typically 0 to 15% below the measured edge of absorption, by our tests."], "structure": {"cell": {"a": 7.192, "b": 8.562, "c": 4.822, "beta": 97.46}, "sites": [["Ba", "2a", 0, 0, 0], ["Ti", "2a", 0, 0.5739, 0], ["Ge", "4c", 0.2195, 0.2576, 0.4371], ["O", "2b", 0, 0.1707, 0.5], ["O", "4c", 0.1369, 0.7589, 0.2498], ["O", "4c", 0.1584, 0.4238, 0.228], ["O", "4c", 0.189, 0.614, 0.7707]], "relaxed_in": "r²SCAN", "starting_structure": "a guess, made by putting other elements into a known structure and scaling its cell"}, "values": {"bulk_modulus_GPa": 105, "shear_modulus_GPa": 54.1, "young_modulus_GPa": 138, "poisson_ratio": 0.28, "elastically_stable": true, "elastic_constants_GPa": {"C11": 251, "C12": 54.2, "C13": 78.3, "C22": 119, "C23": 89.7, "C33": 186, "C44": 76.5, "C55": 66.6, "C66": 43.9, "C15": 0.5, "C25": 19.5, "C35": -0.5, "C46": 10.1}, "density_g_per_cm3": 4.99, "hydrostatic_bulk_modulus_GPa": 98.3, "bulk_modulus_bounds_GPa": [98.3, 111], "shear_modulus_bounds_GPa": [48.4, 59.7], "universal_anisotropy_index": 1.3, "bulk_over_shear_modulus": 1.94, "young_moduli_along_x_y_z_GPa": [214, 68.9, 110], "linear_compressibilities_along_x_y_z_per_TPa": [2.15, 6.89, 1.14], "longitudinal_sound_speed_km_per_s": 5.95, "transverse_sound_speed_km_per_s": 3.29, "mean_sound_speed_km_per_s": 3.67, "debye_temperature_K": 460, "minimum_lattice_thermal_conductivity_W_per_m_K": 1.2}, "ground_state": {"method": "r²SCAN", "program": "dft", "energy_above_hull_meV_per_atom": 111, "magnetic_order": "none"}, "run_times": {"this_property": ["r²SCAN relaxation in a fixed cell for the elastic constants, 9 runs (11 atoms, 128 k-points): from 10 s (2 steps) to 28 s (6 steps) on 16 vCPUs (AMD EPYC), summing to 2.7 min."]}}